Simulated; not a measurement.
{"material": "C2/m Ti₈Se₃(001) on F-43m AlP(110)", "family": "metals on semiconductors and insulators", "design": {"substrate": "AlP", "film": "Ti8Se3", "fit": 1}, "method": "One abrupt interface between two stoichiometric slabs in vacuum, at 0 K, with the film strained to the substrate. Indices are on the axes of each space group's standard setting. Each crystal was relaxed beforehand in r²SCAN+rVV10 in VASP. The learned potential PET-MAD ranked its faces and endings, and with D3 chose the arrangement, and but for magnetic metals and some other magnets set the film's thinning and inner displacements and each slab's far face, which DFT holds as they are. r²SCAN+rVV10 in our DFT code (PAW, 480 eV, dipole correction) relaxed up to 6 Å on each side of the interface, and the same atoms of each slab alone, for up to three pairs of endings. The values are those of the pair with the highest work of separation less the cost of its two cuts, which is the potential's less what the bare slabs gain in DFT. Band edges are those of the unstrained bulk crystals in HSE06, plus any spin–orbit shift from r²SCAN in VASP, lined up by the atoms' potentials in each slab's middle, and followed to the interface along any field there.", "check_against_measurements": {"summary": "The barriers were compared with published measurements on 249 pairs, whatever face was measured and with a pair's two barriers related by its measured gap, and were 0.45 eV off for electrons and 0.53 for holes (root mean square), with the largest misses on wide gaps. Their differences between two substrates under one metal beat predicting none, though for electrons only narrowly without the gaps of over 5 eV, but those between two metals on one substrate didn't: they were 0.44 eV off against 0.38, though 70% of those measured at 0.2 eV or more had the right sign. The works were compared with those of 62 pairs, mostly from liquid drops on ceramics or glass and then raised by 28% (the median by which the solid metals' calculated surface energies exceed their liquids' measured surface tensions), and were 0.76 J/m² too high on average, most of all on nitrides, SiC and diamond, and their differences were worse than predicting none (1.04 against 0.54 J/m²). The dipole is unchecked. Where two metals' barriers were calculated to differ by 0.65 eV or more, the measured difference was typically a third of that, so a ranking of metals is the calculation's, and may not hold in real contacts. The 25 electron barriers that were calculated at 0.6 eV or less, with 1.5 eV or more for holes, were 0.5 eV too low on average. About a fifth of the library was added after this comparison: most of its magnets, ordered alloys and semimetals, every crystal of over 24 atoms, and those with Pr, Nd or a noble gas. Eleven electron barriers with those metals, seven of them Cr's, were then 0.77 eV off, or 0.43 without Cr on BN, which was 2.2 eV too low. Three more were stopped unfinished.", "properties": {"electron barrier": {"bar": "missed, with an error in a change of substrate of 0.63 eV, against a bar of 0.40 and 1.31 for predicting no change", "least_change_taken_as_resolved": "0.65 eV"}, "hole barrier": {"bar": "missed, with an error in a change of substrate of 0.80 eV, against a bar of 0.40 and 1.71 for predicting no change", "least_change_taken_as_resolved": "0.8 eV"}}, "failed": {"a barrier's change between two metals on one substrate": "an error of 0.44 eV, against a bar of 0.40 and 0.38 for predicting no change", "work of separation": "an error in a change of 1.04 J/m², against a bar of 0.45 and 0.54 for predicting no change"}}, "known_limit": "Against measurements of liquid metals on crystals with a gap, this method's works of separation did worse than predicting no change. They are those of ideal, clean faces, and can be many times the measured ones, above all on diamond, SiC and nitrides. Our DFT code often warns that a k-mesh, which is shifted off Γ, lacks the crystal's symmetry. For 107 bulk crystals with that warning, the HSE06 gaps were within 0.1 eV of VASP's. Its effect on the slabs is untested.", "warnings": ["Only those faces of Ti₈Se₃ that have small cells were tried, so it may have one of lower energy.", "Nothing tests how far the two crystals would react in time, or whether this interface could be grown. Other faces, endings or oxygen contents can give very different values."], "substrate": {"formula": "AlP", "space_group": "F-43m", "lattice_lengths_A": [5.464, 5.464, 5.464], "face": "(110)", "cells_in_the_ending": 1, "outer_planes_before_relaxing": "AlP, AlP at 1.9 Å", "on_the_relaxed_bare_face": "each element's outermost atom lies at a depth of 0.0 Å for P and 0.6 Å for Al", "hse06_gap_eV": 2.27, "r2scan_rvv10_gap_without_spin_orbit_coupling_eV": 1.86, "spin_orbit_coupling_included": false, "bare_ionisation_energy_eV": 6.28, "bare_electron_affinity_eV": 4.02}, "film": {"formula": "Ti8Se3", "space_group": "C2/m", "lattice_lengths_A": [25.433, 3.429, 19.602], "face": "(001)", "cells_in_the_ending": 1, "outer_planes_before_relaxing": "Ti, Ti₂Se at 0.6 Å, Se at 1.2 Å, Ti at 1.6 Å", "on_the_relaxed_bare_face": "each element's outermost atom lies at a depth of 0.0 Å for Se and 0.2 Å for Ti", "note": "The lattice lengths are the unstrained crystal's, and the bare levels the strained film's.", "bare_work_function_eV": 3.77}, "fit": "2 cells of Ti₈Se₃(001) on 4 of AlP(110), with [010] along [1-1-2], in 84.4 Å² and 168 atoms; the film is strained by +0.8% and −3.9% in the plane and +1.7% along its normal", "values": {"electron_barrier_eV": 0.67, "hole_barrier_eV": 1.6, "work_of_separation_J_per_m2": 2.04, "shortest_distance_across_A": 2.49, "interface_dipole_eV": -0.92}, "standard_errors": {}, "definitions": {"electron_barrier_eV": "The substrate's conduction edge less the Fermi level.", "hole_barrier_eV": "The Fermi level less the substrate's valence edge.", "work_of_separation_J_per_m2": "The energy to part the interface into two relaxed slabs, with the film still strained.", "shortest_distance_across_A": "The shortest distance between an atom of the substrate and one of the film.", "interface_dipole_eV": "How far joining raises the film's levels against the substrate's, from where a common vacuum level puts them."}, "search": ["the learned potential PET-MAD, with D3's dispersion, relaxed 48 placings of 3 pairs of endings, and has a work of separation of 1.99 J/m² for this one", "AlP ends, before relaxing and in one cell of its face, in AlP, AlP at 1.9 Å", "Ti₈Se₃ ends, before relaxing and in one cell of its face, in Ti, Ti₂Se at 0.6 Å, Se at 1.2 Å, Ti at 1.6 Å"], "other_endings": ["in the same DFT with Ti₈Se₃ ending in TiSe, Se at 0.3 Å, Ti at 0.7 Å, Ti at 1.1 Å, which ranks 0.50 J/m² behind: electron barrier 1.00 eV, hole barrier 1.26 eV, dipole −0.92 eV and work of separation 1.53 J/m², with a bare work function of 4.10 eV for Ti₈Se₃ and Ti–P nearest across (its joined cell's furthest atom, of P, moved 1.84 Å; less sure, for a rearranged joined cell and the start of a reaction or of mixing)", "in the same DFT with Ti₈Se₃ ending in TiSe, Ti at 0.9 Å, Ti₂Se at 1.5 Å, Se at 2.1 Å (the cut goes through a plane of TiSe₂, and leaves it partly filled, with TiSe), which ranks 0.51 J/m² behind: electron barrier 0.99 eV, hole barrier 1.27 eV, dipole −1.51 eV and work of separation 1.59 J/m², with a bare work function of 3.50 eV for Ti₈Se₃ and Ti–P nearest across (its joined cell's furthest atom, of P, moved 1.68 Å; less sure, for a rearranged joined cell)"], "bonding": "shortest distance across 2.49 Å (Ti–P, the film's atom first); contacts within 1.17 times their covalent radii and 0.7 Å of both atoms' shortest: Ti–P 11.8 per nm² at 2.49–2.93 Å, Se–Al 1.2 per nm² at 2.59 Å, Ti–Al 10.7 per nm² at 2.62–3.17 Å", "structure": {"cell_A": [[3.863, 5.464, 0.0], [-11.59, 5.464, 0.0], [0.0, 0.0, 48.0]], "symbols": "Al P Al P Al P Al P Al P Al P Al P Al P Al P Al P Al P Al P Al P Al P Al P Al P Al P Al P Al P Al P Al P Al P Al P Al P Al P Al P Al P Al P Al P Al P Al P Al P Al P Al P Al P Al P Al P Al P Al P Al P Ti Se Se Ti Ti Ti Ti Ti Ti Se Se Ti Ti Ti Ti Ti Ti Se Se Ti Ti Se Ti Ti Se Ti Ti Ti Ti Ti Ti Se Se Ti Ti Ti Ti Ti Ti Se Ti Ti Se Ti Ti Se Se Ti Ti Ti Ti Ti Ti Se Se Ti Ti Ti Ti Ti Ti Se Se Ti Ti Se Ti Ti Se Ti Ti Ti Ti Ti Ti Se Se Ti Ti Ti Ti Ti Ti Se Ti Ti Se Ti", "substrate_atoms": 80, "positions_from_the_learned_potential_A": [[-5.8, 7.79, 7.17], [-7.73, 6.69, 6.56], [-7.73, 5.47, 8.59], [-5.8, 9.56, 8.68], [-5.79, 8.18, 10.62], [-7.73, 6.81, 10.58], [-7.73, 5.46, 12.52], [-5.8, 9.56, 12.52], [-5.8, 8.2, 14.46], [-7.73, 6.83, 14.46], [-7.73, 5.46, 16.39], [-5.8, 9.56, 16.39], [-5.8, 8.2, 18.32], [-7.73, 6.83, 18.32], [-7.7, 5.46, 20.25], [-5.76, 9.54, 20.24], [-5.78, 8.22, 22.2], [-7.68, 6.8, 22.23], [-7.63, 5.11, 23.92], [-6.14, 9.94, 23.79], [-1.94, 7.79, 7.17], [-3.87, 6.69, 6.56], [-3.86, 5.47, 8.59], [-5.8, 4.1, 8.68], [-1.93, 8.18, 10.62], [-3.86, 6.81, 10.58], [-3.86, 5.46, 12.52], [-5.8, 4.1, 12.52], [-1.93, 8.2, 14.46], [-3.86, 6.83, 14.46], [-3.86, 5.46, 16.39], [-5.8, 4.1, 16.39], [-1.93, 8.2, 18.32], [-3.86, 6.83, 18.32], [-3.92, 5.51, 20.29], [-5.8, 4.06, 20.35], [-1.91, 8.11, 22.31], [-3.89, 6.77, 22.35], [-3.8, 5.4, 24.35], [-5.71, 3.75, 24.47], [-9.66, 7.79, 7.17], [-0.0, 1.22, 6.56], [-0.0, 0.0, 8.59], [1.93, 4.1, 8.68], [-9.66, 8.18, 10.62], [0.0, 1.34, 10.58], [0.0, 0.0, 12.52], [1.93, 4.1, 12.52], [1.93, 2.73, 14.46], [-0.0, 1.37, 14.46], [0.0, 0.0, 16.39], [1.93, 4.1, 16.39], [1.93, 2.73, 18.32], [-0.0, 1.37, 18.32], [-11.55, 5.45, 20.2], [1.98, 4.11, 20.24], [-9.6, 8.26, 22.18], [-0.0, 1.58, 21.91], [-0.25, 0.63, 23.97], [2.1, 4.25, 24.05], [-1.94, 2.33, 7.17], [-0.0, 6.69, 6.56], [-0.0, 5.47, 8.59], [-1.93, 4.1, 8.68], [-1.93, 2.72, 10.62], [0.0, 6.81, 10.58], [-0.0, 5.46, 12.52], [-1.93, 4.1, 12.52], [-1.93, 2.73, 14.46], [-0.0, 6.83, 14.46], [-0.0, 5.46, 16.39], [-1.93, 4.1, 16.39], [-1.93, 2.73, 18.32], [-0.0, 6.83, 18.32], [-0.01, 5.42, 20.19], [-2.01, 4.16, 20.21], [-2.01, 2.73, 22.06], [-0.02, 6.72, 22.14], [-0.14, 5.34, 24.05], [-2.01, 3.64, 24.22], [-7.65, 6.75, 41.19], [-7.05, 4.3, 41.44], [-3.36, 3.9, 41.2], [-1.32, 2.57, 40.74], [-10.46, 6.58, 40.55], [-5.18, 5.07, 39.79], [-3.85, 2.22, 39.35], [-8.08, 4.96, 39.09], [2.58, 6.05, 38.95], [-8.68, 7.39, 38.86], [-3.76, 4.18, 37.68], [-1.51, 2.72, 37.46], [-6.27, 3.87, 37.34], [-10.5, 6.56, 37.15], [-7.22, 6.44, 36.78], [-3.93, 2.28, 36.05], [-1.5, 0.72, 35.62], [-8.99, 7.53, 35.3], [-7.41, 4.55, 35.04], [-4.78, 4.84, 34.95], [-2.0, 3.03, 34.1], [-4.55, 2.7, 33.52], [-10.69, 6.62, 33.49], [-7.44, 6.57, 33.44], [-1.67, 0.81, 32.91], [-6.61, 4.01, 32.52], [-3.79, 4.16, 31.57], [-8.82, 5.5, 31.33], [-9.72, 8.03, 31.08], [-1.05, 2.41, 30.99], [-6.0, 5.63, 30.44], [-3.53, 2.05, 30.28], [-8.04, 6.94, 29.42], [-5.56, 3.35, 29.13], [-10.52, 6.59, 28.78], [-1.8, 0.98, 28.67], [-2.75, 3.52, 28.28], [-7.8, 4.75, 28.15], [-4.89, 4.88, 26.9], [1.69, 2.67, 26.83], [-3.79, 2.29, 25.94], [-0.83, 2.36, 26.21], [-7.1, 6.29, 26.15], [-9.65, 5.81, 25.81], [-5.72, 9.48, 41.19], [-5.12, 7.04, 41.44], [-1.43, 6.64, 41.2], [0.61, 5.3, 40.74], [-8.53, 9.32, 40.55], [-3.25, 7.81, 39.79], [-1.92, 4.95, 39.35], [-6.15, 7.69, 39.09], [0.64, 3.31, 38.95], [-6.75, 10.12, 38.86], [-1.83, 6.91, 37.68], [0.42, 5.45, 37.46], [-4.34, 6.6, 37.34], [-8.57, 9.29, 37.15], [-5.28, 9.17, 36.78], [-2.0, 5.01, 36.05], [0.43, 3.46, 35.62], [-7.05, 10.27, 35.3], [-5.48, 7.28, 35.04], [-2.85, 7.57, 34.95], [-0.07, 5.76, 34.1], [-2.62, 5.43, 33.52], [-8.75, 9.35, 33.49], [-5.51, 9.3, 33.44], [0.27, 3.54, 32.91], [-4.68, 6.75, 32.52], [-1.86, 6.9, 31.57], [-6.89, 8.23, 31.33], [-7.79, 10.76, 31.08], [0.88, 5.13, 30.99], [-4.08, 8.35, 30.44], [-1.6, 4.77, 30.25], [-6.11, 9.67, 29.41], [-3.59, 6.08, 29.1], [-8.63, 9.3, 28.8], [0.1, 3.71, 28.61], [-0.8, 6.33, 28.32], [-5.85, 7.43, 28.2], [-2.88, 7.62, 26.79], [3.64, 5.4, 26.94], [-1.79, 5.04, 26.22], [1.18, 5.15, 26.33], [-5.03, 8.84, 26.33], [-7.61, 8.78, 25.61]], "relaxed_positions_A": [[-5.8, 7.79, 7.17], [-7.73, 6.69, 6.56], [-7.73, 5.47, 8.59], [-5.8, 9.56, 8.68], [-5.79, 8.18, 10.62], [-7.73, 6.81, 10.58], [-7.73, 5.46, 12.52], [-5.8, 9.56, 12.52], [-5.8, 8.2, 14.46], [-7.73, 6.83, 14.46], [-7.73, 5.46, 16.39], [-5.8, 9.56, 16.39], [-5.8, 8.2, 18.32], [-7.73, 6.83, 18.32], [-7.7, 5.45, 20.26], [-5.76, 9.53, 20.25], [-5.78, 8.19, 22.2], [-7.67, 6.77, 22.24], [-7.63, 5.11, 23.96], [-6.11, 9.91, 23.79], [-1.94, 7.79, 7.17], [-3.87, 6.69, 6.56], [-3.86, 5.47, 8.59], [-5.8, 4.1, 8.68], [-1.93, 8.18, 10.62], [-3.86, 6.81, 10.58], [-3.86, 5.46, 12.52], [-5.8, 4.1, 12.52], [-1.93, 8.2, 14.46], [-3.86, 6.83, 14.46], [-3.86, 5.46, 16.39], [-5.8, 4.1, 16.39], [-1.93, 8.2, 18.32], [-3.86, 6.83, 18.32], [-3.92, 5.5, 20.3], [-5.8, 4.04, 20.35], [-1.9, 8.11, 22.33], [-3.87, 6.76, 22.35], [-3.77, 5.38, 24.35], [-5.71, 3.75, 24.49], [-9.66, 7.79, 7.17], [-0.0, 1.22, 6.56], [-0.0, 0.0, 8.59], [1.93, 4.1, 8.68], [-9.66, 8.18, 10.62], [0.0, 1.34, 10.58], [0.0, 0.0, 12.52], [1.93, 4.1, 12.52], [1.93, 2.73, 14.46], [0.0, 1.37, 14.46], [0.0, 0.0, 16.39], [1.93, 4.1, 16.39], [1.93, 2.73, 18.32], [0.0, 1.37, 18.32], [-11.55, 5.44, 20.21], [1.98, 4.1, 20.24], [-9.59, 8.23, 22.19], [-0.0, 1.58, 21.91], [-0.23, 0.58, 23.96], [2.1, 4.21, 24.06], [-1.94, 2.33, 7.17], [-0.0, 6.69, 6.56], [-0.0, 5.47, 8.59], [-1.93, 4.1, 8.68], [-1.93, 2.72, 10.62], [0.0, 6.81, 10.58], [0.0, 5.46, 12.52], [-1.93, 4.1, 12.52], [-1.93, 2.73, 14.46], [0.0, 6.83, 14.46], [0.0, 5.46, 16.39], [-1.93, 4.1, 16.39], [-1.93, 2.73, 18.32], [0.0, 6.83, 18.32], [-0.01, 5.41, 20.21], [-2.0, 4.14, 20.22], [-2.01, 2.73, 22.08], [-0.02, 6.72, 22.16], [-0.13, 5.33, 24.08], [-2.02, 3.63, 24.26], [-7.67, 6.8, 41.28], [-7.07, 4.35, 41.52], [-3.38, 3.95, 41.28], [-1.34, 2.62, 40.82], [-10.47, 6.63, 40.63], [-5.2, 5.12, 39.87], [-3.87, 2.27, 39.43], [-8.1, 5.01, 39.17], [2.56, 6.1, 39.04], [-8.7, 7.44, 38.94], [-3.78, 4.23, 37.76], [-1.52, 2.77, 37.54], [-6.29, 3.92, 37.43], [-10.52, 6.61, 37.23], [-7.23, 6.49, 36.86], [-3.94, 2.33, 36.14], [-1.51, 0.77, 35.71], [-9.0, 7.58, 35.38], [-7.42, 4.6, 35.12], [-4.8, 4.89, 35.03], [-2.01, 3.08, 34.18], [-4.56, 2.75, 33.61], [-10.7, 6.67, 33.58], [-7.46, 6.62, 33.53], [-1.68, 0.86, 32.99], [-6.62, 4.06, 32.61], [-3.8, 4.21, 31.65], [-8.84, 5.55, 31.41], [-9.74, 8.08, 31.16], [-1.04, 2.44, 31.03], [-5.97, 5.65, 30.51], [-3.55, 2.09, 30.36], [-8.04, 6.97, 29.48], [-5.59, 3.41, 29.12], [-10.54, 6.64, 28.86], [-1.84, 1.04, 28.69], [-2.79, 3.59, 28.34], [-7.79, 4.77, 28.21], [-4.86, 4.95, 26.93], [1.69, 2.67, 26.91], [-3.73, 2.3, 26.05], [-0.8, 2.36, 26.19], [-7.14, 6.36, 26.18], [-9.69, 5.81, 25.86], [-5.74, 9.53, 41.28], [-5.13, 7.09, 41.52], [-1.45, 6.69, 41.28], [0.59, 5.35, 40.82], [-8.54, 9.37, 40.63], [-3.27, 7.86, 39.87], [-1.94, 5.0, 39.43], [-6.17, 7.74, 39.17], [0.63, 3.36, 39.04], [-6.77, 10.17, 38.94], [-1.85, 6.96, 37.76], [0.41, 5.5, 37.54], [-4.36, 6.65, 37.43], [-8.59, 9.34, 37.23], [-5.3, 9.22, 36.86], [-2.01, 5.06, 36.14], [0.42, 3.51, 35.71], [-7.07, 10.32, 35.38], [-5.49, 7.33, 35.12], [-2.86, 7.62, 35.03], [-0.08, 5.81, 34.18], [-2.63, 5.48, 33.61], [-8.77, 9.4, 33.58], [-5.53, 9.35, 33.53], [0.25, 3.59, 32.99], [-4.69, 6.8, 32.61], [-1.87, 6.95, 31.65], [-6.91, 8.28, 31.41], [-7.81, 10.81, 31.16], [0.89, 5.17, 31.03], [-4.07, 8.38, 30.53], [-1.61, 4.81, 30.34], [-6.11, 9.71, 29.48], [-3.59, 6.15, 29.1], [-8.65, 9.33, 28.87], [0.04, 3.77, 28.62], [-0.84, 6.41, 28.36], [-5.83, 7.46, 28.27], [-2.84, 7.67, 26.77], [3.62, 5.44, 27.03], [-1.76, 5.08, 26.28], [1.19, 5.14, 26.34], [-5.05, 8.88, 26.41], [-7.63, 8.85, 25.67]], "largest_force_eV_per_A": 0.022}, "run_times": ["structure search with the learned potential PET-MAD and D3 (168 atoms): 255 s on 16 vCPUs (Intel Xeon).", "r²SCAN+rVV10 potentials and edges of a bulk crystal in our DFT code (2 atoms): 12 s on 16 vCPUs (AMD EPYC).", "HSE06 band edges of a bulk crystal in our DFT code (2 atoms): 4 s on 16 vCPUs (AMD EPYC).", "r²SCAN+rVV10 relaxation of a slab in our DFT code, 7 runs (80 to 168 atoms): 99 to 1,534 s each on 16 vCPUs (AMD EPYC, Intel Xeon).", "r²SCAN+rVV10 single point of a slab in our DFT code, 3 runs (168 atoms): 256 to 384 s each on 60 vCPUs (Intel Xeon).", "r²SCAN+rVV10 single point of a slab in our DFT code, 4 runs (80 to 88 atoms): 106 to 334 s each on 16 vCPUs (Intel Xeon)."]}